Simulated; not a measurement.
{"material": "A monolayer of AgBiP₂Se₆, of CuInP₂S₆'s type, with 180° walls", "method": "Plane-wave PAW DFT in VASP, with static nuclei and no spin or spin–orbit coupling, for a free-standing layer. The layer's type of structure is assumed, and it may never have been made in that form. Stripes of the two polarities, with two uncharged walls along the first lattice vector, are relaxed in r²SCAN+rVV10, PBEsol and LDA, each on its own uniform layer's lattice, at 400 eV and 5×2 k-points in the wider cell. The starts aren't shaken, so a wall may be at a minimum or at the top of its barrier to motion, and no reconstruction was searched for. The FFT grids are set by hand, so that compared runs share them, and VASP warns wherever one is under its accurate size.", "definitions": "The cell is hexagonal, with 10 atoms. The polar shift is the height of the mobile ion (Cu or Ag) over the middle of the chalcogens' two planes. A wall's energy is half the stripes' over the uniform layer's in the same cell, per length, and is negative if stripes are preferred. The stripes' stray fields and the layer's bending add to it, so it goes on changing with their width. It's a lone wall's only where the stripes reach nearly the whole uniform shift. Its width is twice the uniform shift over the steepest gradient between rows, and so can't be much under their spacing.", "known_errors": ["These walls weren't checked against measurements. Their energy follows the depth of the polar well, which differs widely between the methods."], "doubts": ["Some of these results are doubtful; see the notes after them."], "walls that start between two rows of mobile ions, in a period of 2 cells": {"the_stripes_vanish_in": ["r²SCAN+rVV10", "PBEsol", "LDA"]}, "walls that start between two rows of mobile ions, in a period of 4 cells": {"the_stripes_vanish_in": ["r²SCAN+rVV10"], "they_relax_to_another_form": {"change": "The layer buckles, and mobile ions leave their usual sites or the other metal gains a seventh neighbour.", "its_energy_over_the_uniform_layer's_meV_per_cell": {"PBEsol": 20.1, "LDA": 27.0}}}, "notes_on_the_results": {"doubts": ["In PBEsol and LDA the wider stripes relax to another form, so no wall is given for those.", "In r²SCAN+rVV10 even the wider stripes vanish as they relax, so no wall is given. Stripes that were wider still might survive."]}, "run_times": ["r²SCAN+rVV10 relaxation in VASP, 10 runs (10 to 40 atoms): 370 to 4,621 s each on 32 vCPUs (AMD EPYC, Intel Xeon).", "r²SCAN+rVV10 relaxation in VASP (10 atoms): 226 s on 16 vCPUs (AMD EPYC).", "r²SCAN+rVV10 relaxation in VASP (10 atoms): 371 s on 8 vCPUs (AMD EPYC).", "PBEsol relaxation in VASP (10 atoms): 805 s on 8 vCPUs (AMD EPYC).", "PBEsol relaxation in VASP, 5 runs (10 to 20 atoms): 202 to 1,874 s each on 16 vCPUs (AMD EPYC, Intel Xeon).", "PBEsol relaxation in VASP, 5 runs (40 atoms): 279 to 2,987 s each on 32 vCPUs (AMD EPYC, Intel Xeon).", "LDA relaxation in VASP (10 atoms): 749 s on 8 vCPUs (AMD EPYC).", "LDA relaxation in VASP, 5 runs (10 to 20 atoms): 189 to 1,853 s each on 16 vCPUs (AMD EPYC).", "LDA relaxation in VASP, 4 runs (40 atoms): 284 to 1,877 s each on 32 vCPUs (AMD EPYC)."]}